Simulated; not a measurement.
{"formula": "KRhP4O12", "space_group": "C2/m", "property": "orbital make-up of the electronic states", "method": {"name": "r²SCAN, with Löwdin's projections of the states", "program": "our DFT code", "known_error": "In our tests on 61 crystals, our DFT code and VASP agreed within 0.05 eV on a centre and 1 point on a share nine times in ten, but another choice of orbitals often changes a share by 10 to 60% of itself, and typically moves a centre by 0.1 eV, or by 0.3 for an early metal's d and 0.7 for a metal's p."}, "notes": ["Our DFT code projects the states on free atoms' orbitals, made orthogonal by Löwdin's method, and our own script averages over energy, so counts and shares are approximate.", "A shell's centre is the mean energy of the middle 80% of its filled states, over all its element's atoms, and its marks are the means around their 10% and 90% points. Its count includes its share of the bonds, so a formally empty shell has one too.", "Energies are from the valence-band top, and states are counted down to −12 eV, or −17 for K 3p. A shell may have gaps between its marks, so its centre is a mean and needn't be a level. Weight in a distant band can pull a mark far out, and the centre too.", "The shares of the highest filled and the lowest empty state are means over any states that are degenerate with them. Those within 0.3 eV can differ, since a flatter band nearby can outweigh that state.", "The rest of the states lies in shells that aren't named, such as most elements' outer s, or in no orbital, as between the atoms. Most metals' empty p shells aren't projected on, so their neighbours' counts and shares take in part of that weight.", "The remaining notes are on the crystal's structure and ground state.", "In our tests on compounds of Rh, Ir, Pd, Pt or Au with oxygen or a halogen, the gap in r²SCAN was typically 30 to 50% narrower than HSE06's, which may itself be too wide."], "caution": "Some of these results are doubtful; see the notes after them.", "structure": {"cell": {"a": 17.049, "b": 12.336, "c": 5.122, "beta": 101.88}, "sites": [["K", "4i", 0.0912, 0, 0.7425], ["Rh", "4e", 0.25, 0.25, 0], ["P", "8j", 0.0774, 0.2219, 0.1622], ["P", "8j", 0.1906, 0.3806, 0.4697], ["O", "4g", 0, 0.2847, 0], ["O", "4i", 0.3391, 0, 0.6182], ["O", "8j", 0.0544, 0.1242, 0.292], ["O", "8j", 0.1106, 0.3155, 0.3756], ["O", "8j", 0.1343, 0.2089, 0.9737], ["O", "8j", 0.2146, 0.3812, 0.7681], ["O", "8j", 0.2452, 0.1533, 0.6759]], "relaxed_in": "r²SCAN", "starting_structure": "a guess, made by putting other elements into another crystal's structure, and relaxing or resizing it with learned potentials"}, "values": {"filled_shells": {"K 3p": {"electrons_per_atom": 6.0, "centre_eV": -11.52, "lower_mark_eV": -11.6, "upper_mark_eV": -11.4}, "Rh 4d": {"electrons_per_atom": 7.2, "centre_eV": -1.99, "lower_mark_eV": -6.8, "upper_mark_eV": -0.1}, "P 3p": {"electrons_per_atom": 1.0, "centre_eV": -6.72, "lower_mark_eV": -10.2, "upper_mark_eV": -2.9}, "O 2p": {"electrons_per_atom": 4.8, "centre_eV": -4.36, "lower_mark_eV": -8.1, "upper_mark_eV": -1.8}}, "shares_within_0.3_eV_of_the_valence_band_top_percent": {"Rh 4d": 62, "O 2p": 34, "P 3p": 1, "the rest": 2}, "shares_within_0.3_eV_of_the_conduction_band_bottom_percent": {"Rh 4d": 61, "O 2p": 24, "P 3p": 4, "the rest": 11}, "shares_of_the_highest_filled_state_percent": {"Rh 4d": 59, "O 2p": 38, "P 3p": 1, "the rest": 2}, "shares_of_the_lowest_empty_state_percent": {"Rh 4d": 60, "O 2p": 23, "P 3p": 4, "the rest": 12}}, "ground_state": {"method": "r²SCAN", "program": "our DFT code", "energy_above_hull_meV_per_atom": 0, "magnetic_order": "none"}, "notes_on_the_results": {"notes": ["What a shell has below the lowest energy that is counted, as in the 2s bands of N, O and F, is left out, so its count can be short. That limit may run through a band here, so the marks and centres of P 3p may depend on it.", "The highest energy at which K 3p holds most of the states is −11.43 eV, and the next band begins 0.05 eV above that."]}, "run_times": {"this_property": ["Our DFT code, r²SCAN single point with density of states (36 atoms, 45 k-points, 396-point k-mesh for the density of states): 1.7 min on 16 vCPUs (Intel Xeon)."]}}